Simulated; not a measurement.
{"property": "local vibrational modes of a defect", "host": "monoclinic ZrO₂", "formula": "ZrO2", "defect": "Cl on a site of O paired with Sc on a site of Zr", "symbol": "Cl_O–Sc_Zr", "charge": "+2", "space_group_of_the_host": "P2_1/c", "series": ["Local modes of Cl on a site of O paired with another defect, in monoclinic ZrO₂", "Local modes of Cl_O–Sc_Zr in monoclinic ZrO₂, by charge", "Local modes of Cl_O–Sc_Zr(+2) across hosts"], "method": "Every value is calculated by DFT, and not measured, in the plane-wave PAW program VASP 6.6.1, and is in the meta-GGA r²SCAN unless it's under another method's name. The cell has 72 sites, on the lattice of r²SCAN in our DFT code, with one mean-value k-point, a cutoff of 500 eV and the PAW files Cl_GW, O_GW_new, Sc_sv_GW and Zr_sv_GW. Its charge has a uniform background, and its forces no correction for that. Each run began with a rough one in PBEsol, from neutral atoms, whose mismatch in charge can set off a BRMIX warning there. The form and spin that it starts from were the lowest at this charge in HSE06, in a search of many sites, shapes and spins in our DFT code, on an earlier build, in which this charge is stable for some Fermi levels. That leaves out states whose carrier spreads into the host's bands. Such a search misses a lower form in about 4% of cases. r²SCAN relaxed that start, and moved the light atom (Cl#1) by ±0.02 Å along three axes. The other force constants began as the perfect supercell's in r²SCAN, with guessed springs for new bonds. Those that a local mode needs were then calculated, by further moves along it, until at least 95% of it lay along calculated moves. That analysis is by our own code. To compare methods, the screened hybrid HSE06 and the GGAs PBEsol and RPBE were each set to relax the defect in that cell, and to move one light atom there along its stiffest axis. All keep that one lattice. Each method's own would change its values. There is no dispersion term, spin–orbit coupling, temperature or zero-point expansion of the lattice.", "lab_check": "For modes of heavier atoms, r²SCAN passed a check against 45 measured lines in semiconductors, with none in an oxide. It found no mode for one. Its harmonic values of the rest were 2.0% off on average and 9% at worst, and its changes between defects in one host were 8% off, with the right sign in 269 of the 270 that were over 3%. HSE06 was about 2% off, and PBEsol and RPBE 3 to 4% too low. Over both H and heavier atoms, 45 isotope shifts were 4.6% off. Most of the measured lines were read in abstracts, reviews and tables, and no mode in a gap of the host's bands was among them.", "known_error": "In 95 defects in oxides, nitrides and other crystals with wide gaps, a cell of about twice this size changed local modes by 0.5% on average and 2.6% at most, but for one that relaxed otherwise. A 2×2×2 k-mesh changed those of about 120 defects by 0.2% on average and 3% at most. Harder PAW files at 950 eV changed 115 defects' modes by 0.5% on average and 7% at most. Moving every atom changed three defects' by at most 0.2%. A mode near a band's edge can count as local in one cell and not in another, and one can be missed if it's weakly localised, above all in a gap, or if it lies mostly on a displaced neighbour. Under 1,000 cm⁻¹ HSE06's values, which come from its forces, are now and then rough. ", "definitions": "A local mode here lies outside the perfect crystal's phonon bands (over 1% above their top, or in a gap and 2.5% clear of them), and has at least 30% of its kinetic energy on the light atoms and their neighbours. The defect's other atoms may have modes of their own, which are given apart, and only where they were calculated and lie over 2% above the bands. The point group is that of the atoms within about 3 Å of the defect, to 0.05 Å. Modes that it makes degenerate are given as one, at their mean, since the cell's shape and its k-points can split them, and can lower the point group too. Wavenumbers are harmonic unless they're called anharmonic, and are for each element's commonest isotope. Whether a mode shows in infrared absorption or Raman scattering isn't calculated. A light atom's force constants and own wavenumbers are with every other atom held, along its three principal axes, and aren't lines of a spectrum. Its quartiles are those of the wavenumbers among which its kinetic energy along that axis is shared once all atoms move. Inside the host's bands these are rough, since they rest mostly on the perfect crystal's force constants, and are no sharp lines. A small v is a vacancy.", "structure_in_r²SCAN": {"shape": "One Cl lies between the sites, with 1 O at 1.72 Å, 1 Sc at 2.45 Å and 2 Zr at 2.70 to 2.93 Å. One Sc lies 0.46 Å from a 7-fold site of Zr, with 6 O at 2.00 to 2.33 Å and 1 Cl at 2.45 Å. A 3-fold site of O is empty, 1.53 Å from the Cl and 2.43 Å from the Sc. Those two atoms are 2.45 Å apart.", "point_group": "C1", "atoms_Å": {"Cl#1": "0.000 0.000 0.000", "O#2": "-0.485 -1.612 0.369", "Sc#3": "-2.196 -0.191 1.073", "Zr#4": "1.654 0.188 -2.130", "Zr#5": "1.291 2.587 0.471"}, "largest_force_left_eV/Å": 0.009}, "electrons_in_r²SCAN": {"net_spin_μB": 0, "least_gap_within_one_spin_at_the_k_point_eV": 3.05, "energies_of_other_net_spins_above_it_unrelaxed_eV": {"2 μB": 2.88}}, "top_of_the_host's_phonon_bands_in_r²SCAN": "806 cm⁻¹, from the force constants of a perfect cell of 144 sites. Those lack the long-range field of the longest longitudinal optical waves, which may lie higher, or in a gap. Without that field a gap among the optical bands can also close, and a mode in it then isn't listed.", "local_modes": "In r²SCAN none was found about Cl#1, whose motion is shared among the host's own modes, or only weakly localised.", "light_atoms_in_r²SCAN": [{"atom": "Cl#1", "neighbours_Å": {"O#2": 1.724, "Sc#3": 2.452, "Zr#4": 2.703, "Zr#5": 2.93}, "principal_axes": [{"axis": "0.54 0.83 -0.12", "force_constant_eV/Å²": 16.7, "own_wavenumber_cm⁻¹": 361, "quartiles_cm⁻¹": [140, 240, 510]}, {"axis": "0.72 -0.53 -0.45", "force_constant_eV/Å²": 15.2, "own_wavenumber_cm⁻¹": 343, "quartiles_cm⁻¹": [280, 340, 370]}, {"axis": "-0.43 0.15 -0.89", "force_constant_eV/Å²": 6.43, "own_wavenumber_cm⁻¹": 224, "quartiles_cm⁻¹": [60, 200, 260]}]}], "own_wavenumber_of_Cl#1_along_its_stiffest_axis": {"by_method_cm⁻¹": {"r²SCAN": 361, "HSE06": 416, "PBEsol": 326, "RPBE": 325}, "methods'_range_as_%_of_their_mean": 25.6}, "bonds_by_method_Å": {"Cl#1–O#2": {"r²SCAN": 1.724, "HSE06": 1.67, "PBEsol": 1.766, "RPBE": 1.774}}, "host_crystal": {"primitive_cell_Å": ["5.1534 0.0000 -0.0098", "0.0000 5.2249 0.0000", "-0.8617 0.0000 5.2606"], "supercell_matrices": {"72 sites": [[-1, 1, 1], [-1, -1, 1], [1, 0, 2]]}}, "run_times": ["r²SCAN relaxation, force constants and local modes, in VASP, in the small cell (72 atoms): 1,350 s on 16 vCPUs (AMD EPYC).", "HSE06 relaxation and displacements, in VASP, in the small cell (72 atoms): 3,058 s on 32 vCPUs (Intel Xeon).", "PBEsol relaxation and displacements, in VASP, in the small cell (72 atoms): 641 s on 16 vCPUs (AMD EPYC).", "RPBE relaxation and displacements, in VASP, in the small cell (72 atoms): 482 s on 16 vCPUs (AMD EPYC).", "r²SCAN single point at another spin, in VASP, in the small cell (72 atoms): 241 s on 16 vCPUs (AMD EPYC)."]}